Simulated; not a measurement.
{"title": "Ar dissolved in PtAl₂, between its sites and at its vacancies", "series": ["Ar in intermetallic compounds, at vacancies", "Ar in intermetallic compounds, between the sites", "Light impurities in PtAl₂, at Al vacancies", "Light impurities in PtAl₂, at Pt vacancies", "Light impurities in PtAl₂, between the sites"], "method": "Plane-wave PAW DFT in VASP 6.6.1, in a neutral periodic cell of the ideal crystal, of fixed size, with no spin–orbit coupling. The supercells have no spin, though PBEsol tested the guest's main structures for a moment. The learned potentials PET-OMat-S 1.0 and PET-MAD-S 1.6 proposed structures and shaped the optimiser's steps, and give none of the values. r²SCAN relaxed them with quicker settings: a coarse 2×2×2 k-mesh, a smearing of 0.2 eV, a cutoff of 400 eV, and softer PAW datasets, some with fewer semicore shells. Those also gave the guest's force constants, by central differences with the host held still. Its final energies are single points at 500 eV, with the recommended or harder datasets, on a 5×5×5 mesh in the coarse mesh's density (Harris's energy), extrapolated from a smearing of 0.1 eV to none. For those each structure was given any symmetry that it had within 0.1 Å, and stretched to those datasets' lattice, which was relaxed at 800 eV. r²SCAN+rVV10, PBEsol and RPBE gave single points at those structures on the coarse mesh, stretched to each one's own lattice (for r²SCAN+rVV10 only to first order, by the pressure), and take r²SCAN's correction for the mesh and its force constants. Each relaxed its own gases and elements.", "search": "Each potential relaxed the guest from starts all over the crystal and within 2.8 Å of each vacancy, and shook the lowest forms. Forms with a neighbour of another element in the vacancy, and the guest at that neighbour's site, were also sought. r²SCAN screened the unlike low ones by single points, and relaxed the likeliest. A lower form can be missed, and the guest meets no other defect or guest. Twenty random cases were searched again, harder and from another seed but with the same potentials. They gave no lower interstitial, and one trap that was 0.04 eV lower. ", "definitions": "A solution energy is that of putting one guest atom in the crystal, in the lowest form found, and is positive where that costs energy. It's static unless it has the zero-point energies, of the guest and the gas alone. At a vacancy the guest may take the empty site or lie beside it, and the removed atom joins its own pure element (face-centred cubic Al; face-centred cubic Pt), so those energies are lower in a crystal that is poor in that element, and the sites are not for one equilibrium. A binding energy is that gained when an interstitial guest meets a vacancy that is already there. A solubility is the guests per host atom in equilibrium with 1 bar of each named gas, for an ideal gas and guests that don't meet. Above about −2 it only says how far the guest's activity must fall for the solution to be dilute, and any compound that the guest forms with the host would cap it. Values at a temperature count the guest's own harmonic vibrations and its equivalent places, but not the host's vibrations, expansion, melting or changes of phase, which can be worth a decade or two. A relaxation volume is the defect's swelling of the crystal at a fixed shape: the rise in the cell's pressure times its volume, over the bulk modulus for an even scaling of the perfect crystal. A free crystal's can differ much where the crystal is anisotropic or its atoms shift under pressure, and a small one even in sign. The strain energy is roughly what the even swelling would release, and hasn't been taken off.", "known_errors": "We found no sound measurement for this sort of guest and host, so these values are unchecked. In tests, a still finer mesh moved solution and binding energies by up to 0.07 eV (6%) in eight cases, harder datasets at 600 eV by up to 0.04 eV (1%) in six, and a self-consistent density moved five solution energies by up to 0.03 eV (1%). Seventeen metals' vacancies were within 3% of a second program's. The fine mesh's own correction can be 0.6 eV (20 to 60%), so the other methods, which borrow it, aren't wholly independent. The cell's size wasn't tested. Relaxation volumes come from the coarse mesh, and were up to 12% off for five interstitials, and probably about 20% for copper's vacancy, though one doubtful test gave 50%.", "doubts": ["Some of these results are doubtful; see the notes after them."], "host": {"name": "PtAl₂", "structure": "fluorite", "space_group": "Fm-3m (225)", "r²SCAN lattice constants, Å": [5.902, 5.902, 5.902], "r²SCAN bulk modulus, under a uniform stretch with no relaxation, GPa": 143, "supercell": "96 sites, about 12 Å or more from their images", "formation energy, eV per atom": {"r²SCAN": -0.98, "r²SCAN+rVV10": -0.95, "PBEsol": -0.87, "RPBE": -0.89}, "r²SCAN mean Bader charges, e": {"Pt": -3.83, "Al": 1.91}}, "forms": {"as an interstitial": {"solution energy, eV": {"from Ar gas": {"static": {"r²SCAN": 4.7, "r²SCAN+rVV10": 4.62, "PBEsol": 4.49, "RPBE": 4.89}, "with zero-point energies": {"r²SCAN": 4.73, "r²SCAN+rVV10": 4.65, "PBEsol": 4.52, "RPBE": 4.91}}}, "agreement": "r²SCAN, r²SCAN+rVV10, PBEsol and RPBE put the static solution energy from Ar gas from 4.49 to 4.89 eV, a spread of 9% of r²SCAN's value.", "log₁₀ of the solubility in this form": {"under Ar": {"100 °C": {"r²SCAN": -69.6, "r²SCAN+rVV10": -68.5, "PBEsol": -66.8, "RPBE": -72.1}, "400 °C": {"r²SCAN": -41.1, "r²SCAN+rVV10": -40.5, "PBEsol": -39.6, "RPBE": -42.5}, "800 °C": {"r²SCAN": -27.9, "r²SCAN+rVV10": -27.5, "PBEsol": -26.9, "RPBE": -28.8}}}, "r²SCAN's lowest form": {"form": "The guest is on a site of Pt, 0.59 Å from its centre. An atom of Pt (3.4 Å from the guest) lies off the sites, or shares one.", "guest's nearest atoms' distances, Å": {"Al": [2.9, 2.9, 2.9, 2.9, 3.24, 3.24, 3.24, 3.24], "Pt": [3.39]}, "guest's Bader charge, e": -0.2, "guest's Bader volume, Å³": 22.2, "quanta of the guest's vibrations, meV": [14, 14, 21], "relaxation volume, Å³": 29.1, "strain energy of the fixed cell, eV": 0.23, "atoms around the guest (x y z from it, Å)": "Al -1.27 1.84 1.84; Al -1.27 -1.84 1.84; Al -1.27 1.84 -1.84; Al -1.27 -1.84 -1.84; Al 2.24 1.66 1.66; Al 2.24 -1.66 1.66; Al 2.24 1.66 -1.66; Al 2.24 -1.66 -1.66; Pt 3.39 0.00 0.00"}}, "at the Al vacancy": {"lone vacancy's formation energy, eV": {"r²SCAN": 2.42, "r²SCAN+rVV10": 2.49, "PBEsol": 2.45, "RPBE": 2.06}, "solution energy, with the making of the vacancy, eV": {"from Ar gas": {"static": {"r²SCAN": 5.99, "r²SCAN+rVV10": 5.9, "PBEsol": 5.68, "RPBE": 5.9}, "with zero-point energies": {"r²SCAN": 6.02, "r²SCAN+rVV10": 5.93, "PBEsol": 5.72, "RPBE": 5.93}}}, "binding energy, eV": {"static": {"r²SCAN": 1.13, "r²SCAN+rVV10": 1.21, "PBEsol": 1.26, "RPBE": 1.04}, "with zero-point energies": {"r²SCAN": 1.12, "r²SCAN+rVV10": 1.2, "PBEsol": 1.26, "RPBE": 1.04}}, "agreement": "r²SCAN, r²SCAN+rVV10, PBEsol and RPBE put the static binding energy from 1.04 to 1.26 eV, a spread of 19% of r²SCAN's value.", "log₁₀ of the vacancies per host atom that would trap half of the guests": {"100 °C": {"r²SCAN": -14.6, "r²SCAN+rVV10": -15.6, "PBEsol": -16.3, "RPBE": -13.4}, "400 °C": {"r²SCAN": -7.8, "r²SCAN+rVV10": -8.3, "PBEsol": -8.7, "RPBE": -7.1}, "800 °C": {"r²SCAN": -4.6, "r²SCAN+rVV10": -5.0, "PBEsol": -5.2, "RPBE": -4.2}}, "in r²SCAN": {"form": "The guest is on a site of Al, 0.0 Å from its centre.", "guest's nearest atoms' distances, Å": {"Pt": [2.76, 2.76, 2.76, 2.76], "Al": [3.08, 3.08, 3.08, 3.08, 3.08, 3.08]}, "guest's Bader charge, e": -0.11, "guest's Bader volume, Å³": 17.8, "quanta of the guest's vibrations, meV": [22, 22, 22], "relaxation volume, Å³": 13.8, "strain energy of the fixed cell, eV": 0.05, "atoms around the guest (x y z from it, Å)": "Pt 1.59 1.59 1.59; Pt -1.59 -1.59 1.59; Pt 1.59 -1.59 -1.59; Pt -1.59 1.59 -1.59; Al 0.00 -3.08 0.00; Al 0.00 3.08 0.00; Al -3.08 0.00 0.00; Al 3.08 0.00 0.00; Al 0.00 0.00 -3.08; Al 0.00 0.00 3.08"}}, "at the Pt vacancy": {"lone vacancy's formation energy, eV": {"r²SCAN": 3.88, "r²SCAN+rVV10": 3.85, "PBEsol": 3.54, "RPBE": 3.51}, "solution energy, with the making of the vacancy, eV": {"from Ar gas": {"static": {"r²SCAN": 6.44, "r²SCAN+rVV10": 6.42, "PBEsol": 6.28, "RPBE": 6.42}, "with zero-point energies": {"r²SCAN": 6.47, "r²SCAN+rVV10": 6.44, "PBEsol": 6.3, "RPBE": 6.44}}}, "binding energy, eV": {"static": {"r²SCAN": 2.14, "r²SCAN+rVV10": 2.06, "PBEsol": 1.76, "RPBE": 1.98}, "with zero-point energies": {"r²SCAN": 2.14, "r²SCAN+rVV10": 2.06, "PBEsol": 1.76, "RPBE": 1.98}}, "agreement": "r²SCAN, r²SCAN+rVV10, PBEsol and RPBE put the static binding energy from 1.76 to 2.14 eV, a spread of 18% of r²SCAN's value.", "log₁₀ of the vacancies per host atom that would trap half of the guests": {"100 °C": {"r²SCAN": -28.7, "r²SCAN+rVV10": -27.6, "PBEsol": -23.5, "RPBE": -26.5}, "400 °C": {"r²SCAN": -15.8, "r²SCAN+rVV10": -15.2, "PBEsol": -13.0, "RPBE": -14.6}, "800 °C": {"r²SCAN": -9.9, "r²SCAN+rVV10": -9.5, "PBEsol": -8.1, "RPBE": -9.1}}, "in r²SCAN": {"form": "The guest is on a site of Pt, 0.0 Å from its centre.", "guest's nearest atoms' distances, Å": {"Al": [3.09, 3.09, 3.09, 3.09, 3.09, 3.09, 3.09, 3.09]}, "guest's Bader charge, e": -0.2, "guest's Bader volume, Å³": 23.6, "quanta of the guest's vibrations, meV": [15, 15, 15], "relaxation volume, Å³": 28.6, "strain energy of the fixed cell, eV": 0.22, "atoms around the guest (x y z from it, Å)": "Al -1.78 -1.78 -1.78; Al -1.78 1.78 -1.78; Al 1.78 -1.78 -1.78; Al 1.78 1.78 -1.78; Al -1.78 -1.78 1.78; Al -1.78 1.78 1.78; Al 1.78 -1.78 1.78; Al 1.78 1.78 1.78"}}}, "notes_on_the_results": {"doubts": ["In the lowest interstitial at least one of the host's atoms has left its own site, which may take a high barrier. The values assume that such an atom stays near, though it may go off altogether and leave the guest with a vacancy. By the quicker settings, the guest in the undisturbed crystal lies about 2.3 eV higher, and would have a higher solution energy, a stronger binding to vacancies and perhaps a lower barrier, by up to that much."]}, "run_times": ["a perfect crystal, relaxed in r²SCAN in VASP, 4 runs (1 to 3 atoms): 50 to 246 s each on 32 vCPUs (AMD EPYC).", "a perfect crystal, relaxed in PBEsol in VASP, 3 runs (1 to 3 atoms): 27 to 56 s each on 32 vCPUs (AMD EPYC).", "a perfect crystal, relaxed in RPBE in VASP, 3 runs (1 to 3 atoms): 27 to 145 s each on 32 vCPUs (AMD EPYC).", "a perfect crystal, relaxed in r²SCAN+rVV10 in VASP, 3 runs (1 to 3 atoms): 52 to 120 s each on 32 vCPUs (AMD EPYC).", "a reference gas, relaxed in r²SCAN in VASP, with its vibrations (1 atoms): 55 s on 16 vCPUs (AMD EPYC).", "a reference gas, relaxed in PBEsol in VASP, with its vibrations (1 atoms): 25 s on 16 vCPUs (Intel Xeon).", "a reference gas, relaxed in RPBE in VASP, with its vibrations (1 atoms): 31 s on 16 vCPUs (AMD EPYC).", "a reference gas, relaxed in r²SCAN+rVV10 in VASP, with its vibrations (1 atoms): 80 s on 16 vCPUs (Intel Xeon).", "single points in r²SCAN and r²SCAN+rVV10 in VASP, with Bader charges by critic2, and r²SCAN's levels on the fine mesh, 8 runs (95 to 97 atoms): 759 to 2,592 s each on 32 vCPUs (AMD EPYC, Intel Xeon).", "a PBEsol single point in VASP, on the coarse mesh, 8 runs (95 to 97 atoms): 225 to 320 s each on 16 vCPUs (AMD EPYC, Intel Xeon).", "a RPBE single point in VASP, on the coarse mesh, 8 runs (95 to 97 atoms): 264 to 429 s each on 16 vCPUs (AMD EPYC, Intel Xeon).", "a search for forms and paths with the learned potential PET-OMat-S 1.0, which only proposes structures (97 atoms): 384 s on 8 vCPUs (Intel Xeon).", "a search for forms and paths with the learned potential PET-MAD-S 1.6, which only proposes structures (97 atoms): 801 s on 8 vCPUs (Intel Xeon).", "the choice of the next runs, with any further paths from the learned potential PET-OMat-S 1.0, 8 runs: 2 to 5 s each on 4 vCPUs (AMD EPYC, Intel Xeon).", "a r²SCAN single point in VASP, to screen a proposed structure, 49 runs (97 atoms): 222 to 724 s each on 16 vCPUs (AMD EPYC, Intel Xeon).", "a r²SCAN relaxation in VASP, with the guest's force constants, 5 runs (96 to 97 atoms): 908 to 2,400 s each on 32 vCPUs (AMD EPYC, Intel Xeon).", "a r²SCAN search for a saddle in VASP, with the guest's force constants and a descent to its ends, 2 runs (97 atoms): 2,734 to 3,036 s each on 32 vCPUs (AMD EPYC).", "PBEsol single points in VASP, with and without spin, 4 runs (96 to 97 atoms): 605 to 781 s each on 16 vCPUs (AMD EPYC).", "a search for single sites' forms with the learned potential PET-MAD-S 1.6, which only proposes structures, 2 runs (95 atoms): 492 to 500 s each on 4 vCPUs (AMD EPYC).", "a search for single sites' forms with the learned potential PET-OMat-S 1.0, which only proposes structures, 2 runs (95 atoms): 286 to 369 s each on 4 vCPUs (AMD EPYC).", "a r²SCAN relaxation in VASP, 2 runs (95 atoms): 400 to 449 s each on 32 vCPUs (AMD EPYC).", "a search for the guest's forms at a vacancy with the learned potential PET-OMat-S 1.0, which only proposes structures, 4 runs (96 atoms): 107 to 221 s each on 8 vCPUs (AMD EPYC).", "a search for the guest's forms at a vacancy with the learned potential PET-MAD-S 1.6, which only proposes structures, 2 runs (96 atoms): 149 to 205 s each on 8 vCPUs (AMD EPYC)."]}